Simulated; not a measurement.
{"material": "Fm-3m MgS(100) on I4mm BaSrTi₂O₆(110) [perovskite (100)]", "family": "junctions of semiconductors and insulators", "design": {"substrate": "BaSrTi2O6", "film": "MgS", "fit": 1}, "method": "One abrupt interface between two stoichiometric slabs in vacuum, at 0 K, with the film strained to the substrate. Indices are on the axes of each space group's standard setting. Each crystal was relaxed beforehand in r²SCAN+rVV10 in VASP. The learned potential PET-MAD ranked its faces and endings, and with D3 chose the arrangement, and but for magnetic metals and some other magnets set the film's thinning and inner displacements and each slab's far face, which DFT holds as they are. r²SCAN+rVV10 in our DFT code (PAW, 480 eV, dipole correction) relaxed up to 6 Å on each side of the interface, and the same atoms of each slab alone, for up to three pairs of endings. The values are those of the pair with the highest work of separation less the cost of its two cuts, which is the potential's less what the bare slabs gain in DFT. Band edges are those of the unstrained bulk crystals in HSE06, plus any spin–orbit shift from r²SCAN in VASP, lined up by the atoms' potentials in each slab's middle, and followed to the interface along any field there.", "check_against_measurements": {"summary": "The valence offsets were compared with published measurements on 103 pairs, whatever face was measured, and the conduction offsets on 40, many of them derived from measured gaps. They were 0.91 and 0.93 eV off (root mean square). Half of the valence offsets were within 0.38 eV, but 19 missed by over 1 eV, and the worst by 3.9 eV. Sorted afterwards, those with a face that is said to be made neutral by a partly filled plane, or with a warning of a field, did no better than predicting no change, and those with a gap of over 6 eV were about 1.2 eV off. The work and the dipole are unchecked. About a fifth of the library was added after this comparison: most of its magnets, ordered alloys and semimetals, every crystal of over 24 atoms, and those with Pr, Nd or a noble gas.", "properties": {"valence offset": {"bar": "missed, with a mean error in a change of 0.92 eV, against a bar of 0.35 and 1.76 for predicting no change", "least_change_taken_as_resolved": "0.95 eV"}, "conduction offset": {"bar": "missed, with a mean error in a change of 0.70 eV, against a bar of 0.35 and 1.42 for predicting no change", "least_change_taken_as_resolved": "0.95 eV"}}}, "known_limit": "Our DFT code often warns that a k-mesh, which is shifted off Γ, lacks the crystal's symmetry. For 107 bulk crystals with that warning, the HSE06 gaps were within 0.1 eV of VASP's. Its effect on the slabs is untested.", "warnings": ["BaSrTi₂O₆ is a small ordered cell, which stands for a crystal whose mixed atoms are usually disordered. Its gap and band edges may differ from a random one's by a few tenths of an eV.", "Nothing tests how far the two crystals would react in time, or whether this interface could be grown. Other faces, endings or oxygen contents can give very different values."], "substrate": {"formula": "BaSrTi2O6", "space_group": "I4mm", "lattice_lengths_A": [5.577, 5.577, 7.928], "face": "(110)", "cells_in_the_ending": 1, "outer_planes_before_relaxing": "Ti₂O₄, BaSrO₂ at 2.0 Å", "on_the_relaxed_bare_face": "each element's outermost atom lies at a depth of 0.0 Å for O, 0.1 Å for Ti, 1.8 Å for Sr and 1.9 Å for Ba", "hse06_gap_eV": 3.31, "r2scan_rvv10_gap_without_spin_orbit_coupling_eV": 2.23, "spin_orbit_coupling_included": true, "bare_ionisation_energy_eV": 7.29, "bare_electron_affinity_eV": 3.98}, "film": {"formula": "MgS", "space_group": "Fm-3m", "lattice_lengths_A": [5.18, 5.18, 5.18], "face": "(100)", "cells_in_the_ending": 1, "outer_planes_before_relaxing": "MgS, MgS at 2.6 Å", "on_the_relaxed_bare_face": "each element's outermost atom lies at a depth of 0.0 Å for S and 0.2 Å for Mg", "note": "The lattice lengths are the unstrained crystal's, and the bare levels the strained film's.", "hse06_gap_eV": 3.83, "r2scan_rvv10_gap_without_spin_orbit_coupling_eV": 3.46, "spin_orbit_coupling_included": false, "bare_ionisation_energy_eV": 6.02, "bare_electron_affinity_eV": 2.19}, "fit": "5 cells of MgS(100) on 2 of BaSrTi₂O₆(110), with [031] along [1-10], in 62.5 Å² and 170 atoms; the film is strained by −3.2% and −3.7% in the plane and +2.4% along its normal", "values": {"valence_offset_eV": 1.58, "conduction_offset_eV": 2.11, "work_of_separation_J_per_m2": 0.65, "shortest_distance_across_A": 2.17, "interface_dipole_eV": 0.32, "alignment": "staggered (type II), with the lower conduction edge in BaSrTi₂O₆ and the higher valence edge in MgS"}, "standard_errors": {}, "definitions": {"valence_offset_eV": "The film's valence edge less the substrate's.", "conduction_offset_eV": "The film's conduction edge less the substrate's.", "work_of_separation_J_per_m2": "The energy to part the interface into two relaxed slabs, with the film still strained.", "shortest_distance_across_A": "The shortest distance between an atom of the substrate and one of the film.", "interface_dipole_eV": "How far joining raises the film's levels against the substrate's, from where a common vacuum level puts them."}, "search": ["the learned potential PET-MAD, with D3's dispersion, relaxed 32 placings of 2 pairs of endings, and has a work of separation of 0.76 J/m² for this one", "BaSrTi₂O₆ ends, before relaxing and in one cell of its face, in Ti₂O₄, BaSrO₂ at 2.0 Å", "MgS ends, before relaxing and in one cell of its face, in MgS, MgS at 2.6 Å", "BaSrTi₂O₆'s indices are on its ordered cell's axes, and its (110) is the (100) face of its parent perovskite"], "other_endings": ["in the same DFT with BaSrTi₂O₆ ending in BaSrO₂, Ti₂O₄ at 2.0 Å, which ranks 0.08 J/m² behind: valence offset −0.09 eV, conduction offset +0.44 eV, dipole +1.75 eV and work of separation 0.57 J/m², with a bare ionisation energy of 4.18 eV for BaSrTi₂O₆ and Mg–O nearest across (its joined cell's furthest atom, of Mg, moved 0.96 Å)"], "bonding": "shortest distance across 2.17 Å (Mg–O, the film's atom first); contacts within 1.17 times their covalent radii and 0.7 Å of both atoms' shortest: Mg–O 6.4 per nm² at 2.17–2.19 Å, S–Ti 6.4 per nm² at 2.73–2.75 Å", "structure": {"cell_A": [[5.563, 5.591, 0.0], [-5.62, 5.591, 0.0], [0.0, 0.0, 50.4]], "symbols": "Ba Sr O O O Ti Ti O O O Ba Sr O O O Ti Ti O O O Ba Sr O O O Ti Ti O O O Ba Sr O O O Ti Ti O O O Ba Sr O O O Ti Ti O O O Ba Sr O O O Ti Ti O O O Ba Sr O O O Ti Ti O O O Ba Sr O O O Ti Ti O O O Ba Sr O O O Ti Ti O O O Ba Sr O O O Ti Ti O O O Mg S Mg S Mg S Mg S Mg S Mg S Mg S Mg S Mg S Mg S Mg S Mg S Mg S Mg S Mg S Mg S Mg S Mg S Mg S Mg S Mg S Mg S Mg S Mg S Mg S Mg S Mg S Mg S Mg S Mg S Mg S Mg S Mg S Mg S Mg S", "substrate_atoms": 100, "positions_from_the_learned_potential_A": [[2.77, 2.82, 7.11], [-0.03, 5.6, 7.4], [-2.9, 5.63, 7.13], [-0.08, 8.46, 7.13], [1.34, 4.23, 9.07], [2.76, 5.6, 9.02], [-0.01, 2.8, 9.02], [4.12, 4.24, 9.05], [1.35, 1.45, 9.05], [-1.47, 7.03, 9.03], [-0.05, 5.61, 11.08], [2.78, 2.81, 11.08], [-0.11, 8.43, 11.05], [-2.87, 5.65, 11.05], [-1.49, 7.04, 13.0], [-0.01, 2.79, 13.01], [2.77, 5.59, 13.01], [1.33, 1.46, 13.01], [4.11, 4.25, 13.01], [1.32, 4.25, 13.01], [2.76, 2.82, 14.98], [-0.04, 5.6, 14.98], [-2.88, 5.64, 14.98], [-0.09, 8.44, 14.98], [1.32, 4.25, 16.95], [2.77, 5.59, 16.95], [-0.01, 2.79, 16.95], [4.11, 4.25, 16.95], [1.33, 1.46, 16.95], [-1.49, 7.04, 16.96], [-0.05, 5.62, 18.92], [2.77, 2.8, 18.92], [-0.1, 8.44, 18.92], [-2.87, 5.65, 18.92], [-1.5, 7.09, 20.8], [0.02, 2.86, 20.86], [2.77, 5.61, 20.86], [1.29, 1.47, 20.95], [4.11, 4.26, 20.95], [1.34, 4.2, 20.8], [2.75, 2.83, 22.86], [-0.06, 5.63, 23.36], [-2.61, 5.72, 22.87], [-0.01, 8.18, 22.88], [1.18, 4.0, 25.13], [2.86, 5.63, 24.72], [-0.04, 2.69, 24.71], [-1.36, 9.85, 24.48], [1.22, 1.42, 24.48], [-1.32, 7.27, 25.13], [-2.82, 2.82, 7.11], [0.0, 0.01, 7.4], [2.69, 5.63, 7.13], [-0.05, 2.87, 7.13], [1.31, 9.82, 9.07], [-2.83, 5.6, 9.02], [-0.04, 8.4, 9.02], [-1.47, 4.24, 9.05], [1.32, 7.04, 9.05], [4.12, 7.03, 9.03], [-0.02, 0.02, 11.08], [-2.81, 2.81, 11.08], [-0.08, 2.84, 11.05], [2.72, 5.65, 11.05], [-1.46, 1.45, 13.0], [-0.04, 8.39, 13.01], [-2.82, 5.59, 13.01], [1.3, 7.05, 13.01], [-1.48, 4.25, 13.01], [1.29, 9.84, 13.01], [-2.83, 2.82, 14.98], [5.56, 5.6, 14.98], [2.71, 5.64, 14.98], [-0.06, 2.85, 14.98], [1.29, 9.84, 16.95], [-2.82, 5.59, 16.95], [-0.04, 8.39, 16.95], [-1.48, 4.25, 16.95], [1.3, 7.05, 16.95], [-1.46, 1.45, 16.96], [5.54, 5.62, 18.92], [2.75, 8.39, 18.92], [-0.07, 2.84, 18.92], [2.72, 5.65, 18.92], [4.08, 7.01, 20.95], [-0.05, 8.32, 20.86], [-2.8, 5.56, 20.86], [1.33, 7.08, 20.8], [-1.53, 4.22, 20.8], [-4.26, 4.28, 20.96], [2.72, 8.42, 22.87], [-0.03, 0.03, 22.74], [2.46, 5.55, 22.87], [-0.14, 3.09, 22.87], [-4.28, 4.37, 24.49], [-2.99, 5.63, 24.72], [-0.1, 8.58, 24.72], [-1.7, 4.4, 25.13], [1.57, 6.86, 25.14], [4.14, 6.89, 24.48], [-2.3, 4.51, 43.08], [-3.43, 6.74, 43.29], [-3.43, 6.74, 40.63], [-1.2, 7.86, 40.53], [1.07, 3.39, 37.92], [-3.42, 6.75, 37.92], [-3.42, 6.75, 35.27], [-0.04, 0.04, 35.27], [1.07, 3.39, 32.61], [-3.42, 6.75, 32.61], [-3.4, 6.71, 29.95], [1.1, 3.36, 29.97], [1.16, 3.57, 27.25], [-3.45, 6.59, 27.25], [1.06, 3.39, 43.08], [-0.06, 5.62, 43.29], [-0.07, 5.63, 40.63], [2.17, 6.74, 40.53], [-1.19, 7.86, 37.92], [-0.06, 5.63, 37.92], [-0.06, 5.63, 35.27], [-2.3, 4.51, 35.27], [-1.19, 7.86, 32.61], [-0.06, 5.63, 32.61], [-0.07, 5.63, 30.02], [-1.23, 7.89, 29.97], [-1.3, 7.69, 27.25], [-0.07, 5.63, 27.61], [2.16, 6.74, 43.08], [1.04, 8.98, 43.29], [1.04, 8.98, 40.63], [-2.3, 4.51, 40.53], [-0.04, 0.04, 37.92], [1.04, 8.98, 37.92], [1.04, 8.98, 35.27], [-1.19, 7.86, 35.27], [-0.04, 0.04, 32.61], [1.04, 8.98, 32.61], [1.01, 8.96, 29.95], [5.53, 5.63, 30.03], [5.52, 5.63, 27.55], [0.88, 9.0, 27.26], [5.53, 5.63, 43.08], [-1.17, 2.27, 43.29], [-1.17, 2.27, 40.63], [1.06, 3.39, 40.53], [-2.3, 4.51, 37.92], [-1.17, 2.27, 37.92], [-1.17, 2.27, 35.27], [2.17, 6.75, 35.27], [-2.3, 4.51, 32.61], [-1.17, 2.27, 32.61], [-1.14, 2.3, 29.95], [-2.33, 4.47, 29.97], [-2.13, 4.41, 27.25], [-1.02, 2.25, 27.25], [-1.2, 7.86, 43.08], [3.3, 4.51, 43.29], [3.29, 4.51, 40.63], [5.53, 5.63, 40.53], [2.17, 6.75, 37.92], [3.3, 4.51, 37.92], [3.3, 4.51, 35.27], [1.07, 3.39, 35.27], [2.17, 6.75, 32.61], [3.3, 4.51, 32.61], [3.27, 4.54, 29.95], [2.2, 6.78, 29.97], [1.99, 6.85, 27.25], [3.31, 4.66, 27.26]], "relaxed_positions_A": [[2.77, 2.82, 7.11], [-0.03, 5.6, 7.4], [-2.9, 5.63, 7.13], [-0.08, 8.46, 7.13], [1.34, 4.23, 9.07], [2.76, 5.6, 9.02], [-0.01, 2.8, 9.02], [4.12, 4.24, 9.05], [1.35, 1.45, 9.05], [-1.47, 7.03, 9.03], [-0.05, 5.61, 11.08], [2.78, 2.81, 11.08], [-0.11, 8.43, 11.05], [-2.87, 5.65, 11.05], [-1.49, 7.04, 13.0], [-0.01, 2.79, 13.01], [2.77, 5.59, 13.01], [1.33, 1.46, 13.01], [4.11, 4.25, 13.01], [1.32, 4.25, 13.01], [2.76, 2.82, 14.98], [-0.04, 5.6, 14.98], [-2.88, 5.64, 14.98], [-0.09, 8.44, 14.98], [1.32, 4.25, 16.95], [2.77, 5.59, 16.95], [-0.01, 2.79, 16.95], [4.11, 4.25, 16.95], [1.33, 1.46, 16.95], [-1.49, 7.04, 16.96], [-0.05, 5.62, 18.92], [2.77, 2.8, 18.92], [-0.1, 8.44, 18.92], [-2.87, 5.65, 18.92], [-1.5, 7.08, 20.8], [0.03, 2.86, 20.88], [2.77, 5.61, 20.88], [1.3, 1.47, 20.95], [4.11, 4.26, 20.95], [1.34, 4.2, 20.8], [2.76, 2.83, 22.87], [-0.06, 5.63, 23.34], [-2.61, 5.72, 22.87], [-0.0, 8.18, 22.88], [1.19, 4.0, 25.12], [2.86, 5.63, 24.72], [-0.04, 2.69, 24.72], [-1.35, 9.84, 24.48], [1.22, 1.42, 24.47], [-1.32, 7.26, 25.13], [-2.82, 2.82, 7.11], [0.0, 0.01, 7.4], [2.69, 5.63, 7.13], [-0.05, 2.87, 7.13], [1.31, 9.82, 9.07], [-2.83, 5.6, 9.02], [-0.04, 8.4, 9.02], [-1.47, 4.24, 9.05], [1.32, 7.04, 9.05], [4.12, 7.03, 9.03], [-0.02, 0.02, 11.08], [-2.81, 2.81, 11.08], [-0.08, 2.84, 11.05], [2.72, 5.65, 11.05], [-1.46, 1.45, 13.0], [-0.04, 8.39, 13.01], [-2.82, 5.59, 13.01], [1.3, 7.05, 13.01], [-1.48, 4.25, 13.01], [1.29, 9.84, 13.01], [-2.83, 2.82, 14.98], [5.56, 5.6, 14.98], [2.71, 5.64, 14.98], [-0.06, 2.85, 14.98], [1.29, 9.84, 16.95], [-2.82, 5.59, 16.95], [-0.04, 8.39, 16.95], [-1.48, 4.25, 16.95], [1.3, 7.05, 16.95], [-1.46, 1.45, 16.96], [5.54, 5.62, 18.92], [2.75, 8.39, 18.92], [-0.07, 2.84, 18.92], [2.72, 5.65, 18.92], [4.08, 7.0, 20.95], [-0.05, 8.31, 20.88], [-2.8, 5.55, 20.88], [1.33, 7.07, 20.8], [-1.52, 4.22, 20.8], [-4.26, 4.28, 20.96], [2.72, 8.42, 22.88], [-0.03, 0.03, 22.74], [2.46, 5.55, 22.87], [-0.15, 3.09, 22.87], [-4.27, 4.37, 24.49], [-2.99, 5.63, 24.73], [-0.1, 8.57, 24.74], [-1.7, 4.39, 25.12], [1.57, 6.86, 25.13], [4.14, 6.88, 24.48], [-2.3, 4.51, 43.13], [-3.43, 6.74, 43.34], [-3.43, 6.74, 40.68], [-1.2, 7.86, 40.58], [1.06, 3.39, 37.97], [-3.43, 6.74, 37.97], [-3.43, 6.74, 35.32], [-0.04, 0.04, 35.32], [1.06, 3.39, 32.66], [-3.43, 6.74, 32.66], [-3.4, 6.72, 30.02], [1.1, 3.35, 30.0], [1.16, 3.57, 27.26], [-3.44, 6.58, 27.25], [1.06, 3.39, 43.13], [-0.07, 5.62, 43.34], [-0.07, 5.63, 40.68], [2.16, 6.74, 40.58], [-1.2, 7.86, 37.97], [-0.07, 5.63, 37.97], [-0.07, 5.63, 35.32], [-2.3, 4.51, 35.32], [-1.2, 7.86, 32.66], [-0.07, 5.63, 32.66], [-0.07, 5.63, 30.06], [-1.23, 7.9, 30.0], [-1.3, 7.69, 27.27], [-0.07, 5.63, 27.64], [2.16, 6.74, 43.13], [1.03, 8.98, 43.34], [1.03, 8.98, 40.68], [-2.3, 4.51, 40.58], [-0.04, 0.04, 37.97], [1.03, 8.98, 37.97], [1.03, 8.98, 35.32], [-1.2, 7.86, 35.32], [-0.04, 0.04, 32.66], [1.03, 8.98, 32.66], [1.0, 8.95, 30.02], [5.52, 5.63, 30.06], [5.52, 5.63, 27.58], [0.87, 9.0, 27.25], [5.52, 5.63, 43.13], [-1.17, 2.27, 43.34], [-1.17, 2.27, 40.68], [1.06, 3.39, 40.58], [-2.3, 4.51, 37.97], [-1.17, 2.27, 37.97], [-1.17, 2.27, 35.32], [2.16, 6.74, 35.32], [-2.3, 4.51, 32.66], [-1.17, 2.27, 32.66], [-1.14, 2.3, 30.01], [-2.33, 4.47, 29.99], [-2.13, 4.4, 27.26], [-1.01, 2.26, 27.25], [-1.2, 7.86, 43.13], [3.29, 4.51, 43.34], [3.29, 4.51, 40.68], [5.52, 5.63, 40.58], [2.16, 6.74, 37.97], [3.29, 4.51, 37.97], [3.29, 4.51, 35.32], [1.06, 3.39, 35.32], [2.16, 6.74, 32.66], [3.29, 4.51, 32.66], [3.26, 4.54, 30.01], [2.2, 6.78, 30.0], [1.99, 6.85, 27.26], [3.31, 4.67, 27.26]], "largest_force_eV_per_A": 0.02}, "run_times": ["structure search with the learned potential PET-MAD and D3 (170 atoms): 360 s on 16 vCPUs (AMD EPYC).", "r²SCAN+rVV10 potentials and edges of a bulk crystal in our DFT code, 2 runs (2 to 10 atoms): 3 to 10 s each on 16 vCPUs (AMD EPYC).", "HSE06 band edges of a bulk crystal in our DFT code, 2 runs (2 to 10 atoms): 4 to 11 s each on 16 vCPUs (AMD EPYC).", "r²SCAN+rVV10 relaxation of a slab in our DFT code, 5 runs (70 to 170 atoms): 46 to 410 s each on 16 vCPUs (Intel Xeon).", "r²SCAN+rVV10 single point of a slab in our DFT code, 5 runs (70 to 170 atoms): 30 to 383 s each on 16 vCPUs (AMD EPYC, Intel Xeon)."]}